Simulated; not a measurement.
{"reaction": "RhCl(CO)2 + In(CH3)3 → Rh(CH3)(CO)2 + In(CH3)2Cl", "what": "Exchange of ligands in the gas: Cl on Rh changes places with CH3 on the In of In(CH3)3.", "about": "One reaction of two uncharged molecules in the gas. The first is a precursor for atomic layer or chemical vapour deposition, a fragment of one or the product of its earlier exchanges, and the other a co-reactant, etchant, by-product or radical that it may meet. Such reactions run where doses overlap, and are only analogues of those on a surface. The reaction was listed by rule, so the same pair may react faster in another way, and its molecules may never have been made. Each is taken as a monomer, though some, such as BH3 and many of Al's, dimerise. Formulas show which atoms are joined, and no multiple bonds.", "method": {"program": "PySCF 2.15.1, in Gaussian basis sets with density fitting. Elements beyond Kr have scalar-relativistic core potentials, and lighter ones no relativity.", "search": "The learned potential OrbMol-v2 searched each molecule's shapes, conformers and spins. It sought the path from random guesses with the bonds half made, and by drawing the free molecules together, and followed each saddle down on both sides. Isomers of one complex are taken to interconvert freely.", "structures": "The lowest few forms of each molecule and the lowest path's saddles were relaxed in ωB97X-D3(BJ), in def2-TZVP with def2-SVP on C and H. So were that path's intermediates, and the reactants' complex and the deepest one where the potential binds them by over 34 kJ/mol, in one whole spin. That functional also gave the harmonic vibrations (by finite differences), the dipoles, the Mayer bond orders and the Hirshfeld charges, whose free atoms are spherical, spin-restricted Hartree–Fock ones.", "energies": "Single points on those structures in def2-TZVPD, with no counterpoise correction. ωB97M-V is the main method, and each molecule has the spin that is lowest in it. Open shells are unrestricted, and so is a singlet saddle, pair's complex or molecule with a partly filled d shell, where ωB97X-D3(BJ) finds that lower. Those states were tested for stability only in that functional, from which the others start. The d⁰ molecules of Cr, Ru and Os were tested too, unless a doubt says otherwise, but are taken as open shells only where all four functionals prefer that by 8 kJ/mol or more, since exact exchange favours it. Other singlet molecules are restricted and untested. r²SCAN has no exact exchange, and usually puts barriers too low. Spin–orbit coupling is left out, but for the levels of free O, OH and halogen atoms, which are from separate first-order PBE0 runs in our DFT code.", "CCSD(T)": "On restricted Hartree–Fock orbitals with a frozen core, in def2-TZVPP, plus MP2's change on going to def2-QZVPP. It isn't extrapolated to a complete basis. Transition metals' outer s and p shells, and the d shells of Ga to Br and In to I, are correlated in these valence bases with no counterpoise correction, which overbinds their saddles and complexes (by up to 26 kJ/mol, or 39%, in a few tests in MP2).", "thermal_terms": "Ideal gases at 1 bar, of rigid rotors with unscaled harmonic vibrations, each in one conformer. The entropy of modes under about 100 cm⁻¹ is damped by Grimme's formula. All the methods share these terms.", "rates": "Transition-state theory from the free reactants over each saddle, with Eckart's tunnelling. That is in series with their meeting, as hard spheres 5 Å across, and with the products' parting, by detailed balance with such a meeting (or for a single product, with its falling apart at kT/h). They're forward rates, in the limit of high pressure, with any complex in a steady state. An error of 10 kJ/mol changes one eightfold at 300 °C. The shared entropies' error can be tenfold too, and isn't in the spread."}, "known_errors": ["Against measurements on small molecules, ωB97M-V missed three of our five marks. Its reaction enthalpies are off by 7 kJ/mol on average (8%) in 27 cases with no transition metal, which passed, and by 20 (24%) in 14 with one, which missed. Its 16 rates of abstraction are off threefold on average, which passed. Its 12 other rates are off twentyfold, and their changes between like cases by 106%, which missed. The worst are its only two of transition metals: Ti(NMe2)4 with NH3 is ten million times too slow, for no known reason, and Fe(CO)4 with H2, which changes spin, 20,000 times too fast. Its 20 activation energies are off by 7 kJ/mol (42%), which missed. In that order CCSD(T), which lacks that Ti case, is off by 6%, 16%, elevenfold, eightfold and 21%. Four more cases have no calculated rate. Nearly all the rates are of silanes and germanes, and none is of Mo, W, Ru, Rh or Ir, nor of an exchange between centres, a silylation, an addition to an oxo or a transfer of O.", "In 47 random cases with a rate, most of them small, a separate search from other random starts gave one over ten times higher in 1 (2%), by 300,000 times, and over ten times lower in 2.", "DFT refines only the potential's lowest saddle for a stage, unless that fails. "], "molecules": {"RhCl(CO)2": {"spin": "singlet", "reacting_bonds": ["Rh–Cl 2.24 Å, order 0.84"], "charges_e": ["Rh +0.27"], "dipole_D": 3.4, "symmetry_number": 1}, "In(CH3)3": {"spin": "singlet", "reacting_bonds": ["In–C 2.15 Å, order 1.03"], "charges_e": ["In +0.60"], "dipole_D": 0.01, "symmetry_number": 6}, "Rh(CH3)(CO)2": {"spin": "singlet", "reacting_bonds": ["Rh–C 2.04 Å, order 0.86"], "charges_e": ["Rh +0.23"], "dipole_D": 1.85, "symmetry_number": 1}, "In(CH3)2Cl": {"spin": "singlet", "reacting_bonds": ["In–Cl 2.36 Å, order 0.92"], "charges_e": ["In +0.62"], "dipole_D": 3.84, "symmetry_number": 2}}, "reaction_enthalpy_at_298_K_kJ_mol": {"ωB97M-V": -23.1, "PW6B95-D3(BJ)": -24.6, "PBE0-D3(BJ)": -24.0, "r²SCAN-D4": -25.9, "CCSD(T)": -20.9, "range": "5.0 kJ/mol, 21% of their mean size", "signs": "agree"}, "of_which_zero_point_kJ_mol": 1.0, "reaction_entropy_at_298_K_J_mol_K": -2.7, "ωB97M-V_reaction_free_energy_at_1_bar_kJ_mol": {"100 °C": -22.2, "200 °C": -22.1, "300 °C": -21.9, "400 °C": -21.8}, "paths": [{"whole_spin": "singlet", "tries": 64, "path": "The lowest found. A lower one may exist.", "stages": [{"no_saddle_in_DFT": "On the potential the free reactants can fall together into an intermediate with both the old and the new bonds with no barrier. ωB97X-D3(BJ) single points at 20 places on that approach, from +4 to -199 kJ/mol over those molecules in their lowest spins, rise by 4 kJ/mol, so there may be a barrier of up to about that, but a search from their top found no saddle of this reaction."}, {"no_barrier": "On the potential the free products can fall together into an intermediate with both the old and the new bonds with no barrier. ωB97X-D3(BJ) single points at 19 places on that approach, from +2 to -172 kJ/mol over those molecules in their lowest spins, show none over 4 kJ/mol, though one between two of them wouldn't show, and that functional and basis tend to bind more than ωB97M-V does."}], "lowest_complexes_found": [{"what": "the products' complex", "enthalpy_over_the_free_reactants_at_298_K_kJ_mol": {"ωB97M-V": -168.9, "PW6B95-D3(BJ)": -170.2, "PBE0-D3(BJ)": -168.1, "r²SCAN-D4": -180.1, "range": "12.0 kJ/mol, 7% of their mean size", "signs": "agree"}, "entropy_at_298_K_J_mol_K": -196.4, "parting": ["Rh–Cl 2.42 Å, order 0.66", "In–C 3.18 Å, order 0.04"], "forming": ["Rh–C 2.07 Å, order 0.91", "In–Cl 2.57 Å, order 0.36"], "other_bonds_between_the_two": ["Rh–In 2.65 Å, order 0.34"], "charge_on_the_first_reactants_atoms_e": -0.03}]}], "rates": {"no_saddle": "The methods enter only by the reaction's free energy, so their agreement says nothing of the rate's error.", "°C": [100, 200, 300, 400], "log10_rate_constant_cm3_per_molecule_and_s": {"hard spheres": [-9.6, -9.6, -9.5, -9.5]}, "ωB97M-V_log10_chance_per_collision": [0.0, 0.0, 0.0, 0.0], "ωB97M-V_limited_at_300_°C_by": "the reactants' meeting, so this is only a ceiling, and the need to line up can make the real rate far lower"}, "doubts": ["Some of these results are doubtful; see the notes after them."], "notes_on_the_results": {"doubts": ["A stage of the singlet path has no saddle in DFT, and its rate takes that stage to be no bottleneck.", "At 100 °C and 1 bar a complex's free energy in ωB97M-V is 73 kJ/mol under both the free reactants' and the products'. So once collisions have cooled it the pair can be held there, and the products may come far more slowly than this rate, which counts only free reactants."]}, "run_times": ["search over shapes, conformers and spins, with the learned potential OrbMol-v2, 4 runs (6 to 13 atoms): 17 to 27 s each on 4 vCPUs (AMD EPYC, Intel Xeon).", "ωB97X-D3(BJ) relaxations and vibrations, and single points in four functionals, in PySCF (6 atoms): 1,873 s on 16 vCPUs (AMD EPYC).", "ωB97X-D3(BJ) relaxations and vibrations, and single points in four functionals, in PySCF, 2 runs (10 to 13 atoms): 224 to 356 s each on 4 vCPUs (AMD EPYC).", "ωB97X-D3(BJ) relaxations and vibrations, and single points in four functionals, in PySCF (9 atoms): 251 s on 8 vCPUs (AMD EPYC).", "search for a reaction's path, with the learned potential OrbMol-v2 (19 atoms): 586 s on 16 vCPUs (AMD EPYC).", "ωB97X-D3(BJ) single points along a path, and a saddle search from its top, in PySCF (19 atoms): 7,262 s on 16 vCPUs (Intel Xeon).", "ωB97X-D3(BJ) single points along a path, in PySCF (19 atoms): 846 s on 16 vCPUs (AMD EPYC).", "ωB97X-D3(BJ) relaxation of a complex, its vibrations, and single points in four functionals, in PySCF, 2 runs (19 atoms): 1,847 to 2,841 s each on 16 vCPUs (AMD EPYC).", "CCSD(T) in a triple-zeta basis, and MP2 in that and a quadruple-zeta one, in PySCF, 3 runs (6 to 13 atoms): 387 to 564 s each on 8 vCPUs (AMD EPYC).", "CCSD(T) in a triple-zeta basis, and MP2 in that and a quadruple-zeta one, in PySCF (9 atoms): 1,236 s on 16 vCPUs (AMD EPYC)."]}